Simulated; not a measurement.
{"subject": "Segregation of Nb to the Σ9 (221)[1-10] symmetric tilt boundary of Mo (bcc)", "series": ["Guests at the Σ9 (221)[1-10] symmetric tilt boundary of Mo (bcc), in which the guest changes", "Nb at the grain boundaries of Mo (bcc), in which the boundary changes", "Nb at the Σ9 (221)[1-10] symmetric tilt boundary of bcc metals, in which the host changes"], "method": "Plane-wave PAW r²SCAN, at a cutoff of 450 eV, with no spin–orbit coupling, zero-point energy or entropy. The periodic cell has 144 sites and one guest for every 0.89 nm² of the boundary, 9.5 Å from its images. Its size is fixed, and its second boundary, whose atoms are held, is 12.9 Å away. The learned potential PET-MAD proposed forms at the boundary from 30 starts. r²SCAN relaxed 7 of those forms, mostly the likeliest to be lowest. The perfect crystal, in a cell of 128 sites, was searched likewise. The starts had the guest both on sites and in holes, and an atom that it replaces goes to the perfect crystal. A guest beside a vacancy wasn't tried, and a large one may lie lower there. Relaxations ran to 0.015 eV/Å, looser than the program's default, on 4 k-points with a Gaussian smearing of 0.25 eV. Each energy is a single point on 26 k-points, at a smearing of 0.15 eV, with a search for lower electronic states, extrapolated to no smearing. In those the program solves a few k-points and interpolates to the rest, which isn't its default, and the search's trials take a coarser mesh. The other cells' meshes are about as dense. The other methods are such single points on r²SCAN's lowest structures, scaled to their own volume of Mo: PBEsol (300 eV, lengths × 0.9932) and RPBE (300 eV, lengths × 1.008). Neighbours are an element's atoms up to 1.25 times as far as its nearest. A segregation energy is a form's energy less that of the guest's lowest form in the perfect crystal, so a negative one means that the boundary binds it. Whether the guest would dissolve or precipitate isn't tested.", "known_errors": "In our tests on 14 cases in metals, twice the area moved the lowest segregation energy by 0.04 eV on average (6% of the mean size, and at most 0.20 eV), and the change in the work of separation by 0.05 eV on average (5% of the mean size, and at most 0.39 eV). Harder searches on other potentials found a form over 0.05 eV lower, in the bulk or at the boundary, in none of 40 random cases, and on the faces in 1 of 40.", "lab_check": "This sort missed its lab check, of segregation energies in metals. Differences between guests' enthalpies in one metal were off by 0.43 eV, or 139% of their measured size. The median of three of our higher-energy boundaries stood for a polycrystal. Ours is the lowest site's energy at 0 K, while a measurement is made hot, and averages over many sites.", "clean_boundary": {"method": "r²SCAN", "crystal": "bcc", "sigma": 9, "disorientation_deg": 38.94, "energy_J_m2": 2.258, "excess_volume_A": 0.25, "work_of_separation_J_m2": 4.32, "roomiest_hole_radius_A": 2.11, "roomiest_hole_radius_in_the_bulk_A": 1.76, "repeat_in_coincidence_cells": 1, "found_by": "A search of 2,427 trials on interatomic potentials, ranked by the learned PET-MAD, varied the grains' slide, the boundary's number of atoms and its repeat, at the crystal's composition. r²SCAN relaxed the lowest candidates, and this is the lowest of those that ended soundly, or the simplest that ties with it. Another form lies within 3% of its energy."}, "in_the_perfect_crystal": [{"form": "in place of Mo", "r²SCAN": {"site_without_the_guest": {"neighbours": "14 Mo at a mean 2.91 Å", "Voronoi_volume_A3": 15.6}, "guest_to_neighbours_A": {"Mo": [2.75, 2.75, 2.75, 2.75, 2.75, 2.75, 2.75, 2.75, 3.16, 3.16, 3.16, 3.16, 3.16, 3.16]}, "guest_Voronoi_volume_A3": 15.9, "largest_move_of_the_host_A": 0.02, "guest_Bader_charge_e": 0.69}}], "at_the_boundary": [{"form": "in place of Mo, 1.0 Å from the plane (the roomiest site)", "such_places_per_nm2": 3.36, "r²SCAN": {"site_without_the_guest": {"neighbours": "13 Mo at a mean 3.01 Å", "Voronoi_volume_A3": 18.6}, "guest_to_neighbours_A": {"Mo": [2.74, 2.74, 2.88, 2.88, 2.97, 2.98, 3.06, 3.07, 3.18, 3.28, 3.3]}, "guest_Voronoi_volume_A3": 19.3, "largest_move_of_the_host_A": 0.06, "guest_Bader_charge_e": 0.83, "segregation_energy_eV": -0.5}}, {"form": "in place of Mo, 1.1 Å from the plane", "such_places_per_nm2": 3.36, "r²SCAN": {"site_without_the_guest": {"neighbours": "12 Mo at a mean 2.92 Å", "Voronoi_volume_A3": 17.2}, "guest_to_neighbours_A": {"Mo": [2.72, 2.72, 2.78, 2.89, 2.89, 2.95, 2.95, 3.02, 3.04, 3.15, 3.2, 3.31, 3.31, 3.39]}, "guest_Voronoi_volume_A3": 17.9, "largest_move_of_the_host_A": 0.1, "guest_Bader_charge_e": 0.76, "segregation_energy_eV": -0.12}}, {"form": "in place of Mo, 3.2 Å from the plane", "such_places_per_nm2": 3.36, "r²SCAN": {"site_without_the_guest": {"neighbours": "12 Mo at a mean 2.87 Å", "Voronoi_volume_A3": 15.8}, "guest_to_neighbours_A": {"Mo": [2.63, 2.72, 2.72, 2.75, 2.75, 2.78, 2.8, 2.82, 3.17, 3.18, 3.19, 3.19, 3.28, 3.28]}, "guest_Voronoi_volume_A3": 16.1, "largest_move_of_the_host_A": 0.03, "guest_Bader_charge_e": 0.67, "segregation_energy_eV": -0.01}}, {"form": "in place of Mo, 2.3 Å from the plane", "such_places_per_nm2": 3.36, "r²SCAN": {"site_without_the_guest": {"neighbours": "13 Mo at a mean 2.91 Å", "Voronoi_volume_A3": 16.4}, "guest_to_neighbours_A": {"Mo": [2.71, 2.76, 2.76, 2.81, 2.82, 2.82, 2.84, 2.92, 2.92, 3.17, 3.18, 3.18, 3.21, 3.35]}, "guest_Voronoi_volume_A3": 16.9, "largest_move_of_the_host_A": 0.06, "guest_Bader_charge_e": 0.76, "segregation_energy_eV": -0.01}}, {"form": "in place of Mo, 0.6 Å from the plane", "such_places_per_nm2": 3.36, "r²SCAN": {"site_without_the_guest": {"neighbours": "14 Mo at a mean 2.98 Å", "Voronoi_volume_A3": 16.9}, "guest_to_neighbours_A": {"Mo": [2.74, 2.74, 2.77, 2.77, 2.84, 2.84, 2.85, 3.0, 3.02, 3.18, 3.28, 3.28, 3.35, 3.36]}, "guest_Voronoi_volume_A3": 17.4, "largest_move_of_the_host_A": 0.05, "guest_Bader_charge_e": 0.65, "segregation_energy_eV": -0.01}}, {"form": "in place of Mo, 2.7 Å from the plane", "such_places_per_nm2": 3.36, "r²SCAN": {"site_without_the_guest": {"neighbours": "13 Mo at a mean 2.90 Å", "Voronoi_volume_A3": 16.6}, "guest_to_neighbours_A": {"Mo": [2.72, 2.74, 2.74, 2.77, 2.77, 2.79, 2.85, 3.0, 3.0, 3.04, 3.18, 3.22, 3.22]}, "guest_Voronoi_volume_A3": 17.0, "largest_move_of_the_host_A": 0.05, "guest_Bader_charge_e": 0.74, "segregation_energy_eV": 0.0}}, {"form": "in place of Mo, 0.5 Å from the plane (the tightest site)", "such_places_per_nm2": 3.36, "r²SCAN": {"site_without_the_guest": {"neighbours": "10 Mo at a mean 2.74 Å", "Voronoi_volume_A3": 14.9}, "guest_to_neighbours_A": {"Mo": [2.45, 2.5, 2.61, 2.73, 2.73, 2.8, 2.94, 2.94, 2.95, 2.95]}, "guest_Voronoi_volume_A3": 15.3, "largest_move_of_the_host_A": 0.05, "guest_Bader_charge_e": 0.37, "segregation_energy_eV": 0.6}}], "lowest_form": {"segregation_energy_eV": {"r²SCAN": -0.5, "PBEsol": -0.44, "RPBE": -0.43}, "agreement": "The methods agree on the sign. In r²SCAN, PBEsol and RPBE the boundary binds the guest. They span 0.07 eV, or 14% of the largest."}, "cohesion": {"method": "The cell is parted at the weakest cut that was found for the clean boundary (others may be as weak) by 13 Å of vacuum, with a dipole correction, and relaxed. The change in the work of separation is the guest's energy on the faces less that in its lowest form at the boundary (Rice and Wang's measure), so a positive one strengthens it and a negative one embrittles it. This is ideal brittle parting, with no plasticity, and it matters only as far as the guest gathers there. r²SCAN relaxed 4 of the potential's forms on the faces. Some places that would also draw an added Mo atom out of the perfect crystal aren't counted for an added guest.", "lab_check": "This sort passed its lab check, of the sign of a guest's effect on cohesion in metals. Most of those measurements are loose, and the size of the change is unchecked.", "with_the_guest_in_its_lowest_form_on_or_just_under_either_face": {"form": "in place of Mo, 0.8 Å beneath the outermost plane of a face, though open to the vacuum", "r²SCAN": {"site_without_the_guest": {"neighbours": "10 Mo at a mean 2.84 Å"}, "guest_to_neighbours_A": {"Mo": [2.71, 2.74, 2.74, 2.76, 2.76, 2.8, 3.07, 3.09, 3.16, 3.16]}, "largest_move_of_the_host_A": 0.03, "guest_Bader_charge_e": 0.54, "change_in_work_function_eV": 0.02, "segregation_energy_eV": -0.2}, "change_in_work_of_separation_eV_per_guest": {"r²SCAN": 0.3, "PBEsol": 0.24, "RPBE": 0.28}, "at_this_coverage": {"r²SCAN": {"J_m2": 0.05, "percent_of_the_clean_work": 1.2}}, "agreement": "The methods agree on the sign. In r²SCAN, PBEsol and RPBE it raises the work of separation of the boundary. They span 0.06 eV, or 20% of the largest."}, "with_the_guest_left_where_that_cut_finds_it": "the same form"}, "structure": {"about": "The lowest form at the boundary, relaxed in r²SCAN, in Å, from the guest outwards. The boundary is normal to z.", "cell": [[6.684, 6.684, 0.0], [-6.684, 6.684, 0.0], [0.0, 0.0, 25.712]], "atoms": "Nb 0.00 0.00 0.00; Mo -2.27 -1.54 -0.15; Mo 2.27 -1.53 -0.15; Mo -2.25 1.41 1.10; Mo 2.26 1.41 1.10; Mo -2.26 1.25 -1.47; Mo 2.27 1.25 -1.47; Mo 0.00 -3.05 -0.16; Mo 0.00 -2.21 2.14; Mo 0.00 0.73 3.10; Mo 0.00 2.73 -1.83; Mo 0.00 2.91 1.57; Mo 0.00 -2.37 -2.49; Mo 0.00 0.55 -3.40; Mo -2.22 -0.75 2.54; Mo 2.22 -0.75 2.55; Mo -2.22 -0.93 -2.89; Mo 2.22 -0.93 -2.89; Mo -2.22 3.67 -0.17; Mo 2.23 3.67 -0.17; Mo -4.47 0.00 0.27; Mo 4.47 0.00 0.27; Mo -2.23 -3.78 1.58; Mo 2.23 -3.78 1.58; Mo -2.23 2.20 3.67; Mo 2.23 2.20 3.67; Mo -2.22 -3.98 -1.82; Mo 2.23 -3.98 -1.82; Mo 0.00 -1.49 4.69; Mo -2.23 2.03 -3.96; Mo 2.23 2.03 -3.96; Mo 0.00 5.18 -0.15; Mo 0.00 -1.68 -5.01; Mo 0.00 -5.30 1.10; Mo -4.46 -2.20 2.15; Mo 4.46 -2.20 2.15; Mo -2.23 4.32 -2.51; Mo 2.23 4.32 -2.51; Mo -4.46 0.73 3.12; Mo 4.46 0.73 3.12; Mo 0.00 3.70 4.18; Mo -2.23 -2.98 4.18; Mo 2.23 -2.98 4.18; Mo -4.46 0.54 -3.41; Mo 4.46 0.54 -3.41; Mo 0.00 -5.47 -1.49; Mo -2.23 0.00 5.22; Mo 2.23 0.00 5.22; Mo 0.00 3.50 -4.49; Mo 0.00 -4.48 3.67; Mo -2.22 -3.18 -4.48; Mo 2.23 -3.18 -4.48; Mo 0.00 1.48 5.74; Mo -2.22 -0.21 -5.53; Mo 2.23 -0.21 -5.53; Mo 0.00 -4.66 -3.97; Mo 0.00 1.28 -6.05; Mo 0.00 5.75 -2.92; Mo 0.00 5.93 2.56; Mo -4.45 -1.49 4.69; Mo 4.45 -1.49 4.69; Mo -4.45 -1.68 -5.02; Mo 4.45 -1.68 -5.02; Mo 0.00 -3.71 6.28; Mo -2.23 2.98 6.28; Mo 2.23 2.98 6.28; Mo 0.00 -0.73 7.32; Mo -4.46 1.48 5.74; Mo 4.46 1.48 5.74; Mo -2.23 2.77 -6.58; Mo 2.23 2.77 -6.58; Mo -2.23 -2.22 6.80; Mo 2.23 -2.22 6.80; Mo -4.45 1.28 -6.06; Mo 4.46 1.28 -6.06; Mo 0.00 -3.92 -6.58; Mo 0.00 -0.95 -7.63; Mo -2.22 -2.43 -7.11; Mo 2.23 -2.43 -7.11; Mo 0.00 4.46 6.80; Mo -2.23 0.75 7.83; Mo 2.23 0.75 7.83; Mo 0.00 4.26 -7.11; Mo -2.23 0.54 -8.16; Mo 2.23 0.54 -8.16; Mo 0.00 6.68 5.23; Mo 0.00 6.48 -5.54; Mo -4.45 -0.73 7.32; Mo 4.45 -0.73 7.32; Mo 0.00 2.25 8.38; Mo -4.45 -0.95 -7.63; Mo 4.46 -0.95 -7.63; Mo 0.00 2.03 -8.68; Mo 0.00 -2.95 8.89; Mo 0.00 -3.15 -9.19; Mo -2.23 -4.43 8.38; Mo 2.23 -4.43 8.38; Mo -2.23 -1.47 9.46; Mo 2.23 -1.47 9.46; Mo 0.00 -5.93 7.84; Mo -2.23 3.73 8.89; Mo 2.23 3.73 8.89; Mo 0.00 0.01 9.94; Mo -4.45 2.03 -8.68; Mo 4.46 2.03 -8.68; Mo -2.23 3.53 -9.19; Mo 2.23 3.53 -9.19; Mo -2.23 -1.69 -9.75; Mo 2.23 -1.69 -9.75; Mo 0.00 -6.15 -8.16; Mo 0.00 -0.21 -10.30; Mo -2.23 1.44 10.35; Mo 2.23 1.44 10.35; Mo 0.00 5.21 9.46; Mo -4.45 0.01 9.94; Mo 4.46 0.01 9.94; Mo 0.00 5.00 -9.75; Mo -2.23 1.24 -10.71; Mo 2.23 1.24 -10.71; Mo -4.45 -0.21 -10.30; Mo 4.46 -0.21 -10.30; Mo 0.00 3.06 11.07; Mo 0.00 -2.15 11.37; Mo 0.00 -5.24 10.35; Mo 0.00 2.80 -11.27; Mo -2.23 -3.63 11.07; Mo 2.23 -3.63 11.07; Mo 0.00 -2.37 -11.77; Mo 0.00 -5.44 -10.72; Mo -2.23 -3.88 -11.27; Mo 2.23 -3.88 -11.28; Mo -4.45 -2.15 11.37; Mo 4.46 -2.15 11.37; Mo 0.00 0.55 12.71; Mo -2.23 4.31 -11.77; Mo 2.23 4.31 -11.77; Mo -2.23 -0.96 -12.58; Mo 2.23 -0.96 -12.58; Mo -2.23 2.06 12.68; Mo 2.23 2.06 12.68; Mo -4.45 0.55 12.71; Mo 4.46 0.55 12.71; Mo 0.00 -4.62 12.68; Mo 0.00 5.72 -12.58"}, "run_times": ["relaxations with the learned potential PET-MAD, which propose the guest's sites, 3 runs (128 to 144 atoms): 85 to 198 s each on 16 vCPUs (AMD EPYC).", "r²SCAN relaxation, 13 runs (128 to 144 atoms): 177 to 837 s each on 8 vCPUs (AMD EPYC, Intel Xeon).", "r²SCAN single point, with a search for lower electronic states, in the DFT code, 12 runs (128 to 144 atoms): 340 to 3,942 s each on 16 vCPUs (AMD EPYC, Intel Xeon).", "PBEsol stresses of the perfect crystal, for its lattice, in the DFT code (1 atoms): 5 s on 16 vCPUs (AMD EPYC).", "PBEsol single point, with a search for lower electronic states, in the DFT code, 3 runs (128 to 144 atoms): 23 to 28 s each on one H200.", "PBEsol single point, with a search for lower electronic states, in the DFT code, 3 runs (128 to 144 atoms): 144 to 1,676 s each on 16 vCPUs (AMD EPYC, Intel Xeon, Intel Xeon 6975P-C).", "RPBE stresses of the perfect crystal, for its lattice, in the DFT code (1 atoms): 4 s on 16 vCPUs (AMD EPYC).", "RPBE single point, with a search for lower electronic states, in the DFT code, 3 runs (128 to 144 atoms): 20 to 29 s each on one H200.", "RPBE single point, with a search for lower electronic states, in the DFT code, 3 runs (128 to 144 atoms): 100 to 664 s each on 16 vCPUs (AMD EPYC, Intel Xeon 6975P-C).", "r²SCAN relaxation, in which at least one calculation stopped for want of memory: 480 s on 8 vCPUs (AMD EPYC).", "r²SCAN relaxation (144 atoms): 19 s on one H200.", "r²SCAN relaxation, 5 runs (144 atoms): 296 to 1,371 s each on 16 vCPUs (AMD EPYC, AMD EPYC 9R45, Intel Xeon, Intel Xeon 6975P-C).", "r²SCAN single point, with a search for lower electronic states, in the DFT code (144 atoms): 61 s on one H200."]}